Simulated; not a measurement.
{"formula": "La3AuGeSe7", "space_group": "P6_3", "property": "band gap", "method": {"name": "HSE06, without phonons or spin–orbit coupling, but for the values that name the coupling", "program": "dft", "known_error": "In our tests on 150 semiconductors to which it gave 1 to 4 eV, HSE06 missed the measured gap by 0.3 eV on average, and was up to about 1 eV too narrow in ionic ones."}, "notes": ["HSE06's band edges were sought on its k-mesh, at points where the ground state's bands lie at or near their edges, and where its own levels pointed to a narrower gap. So a place that symmetry doesn't fix is usually taken from those bands, and is only rough.", "The change that spin–orbit coupling makes to the gap is from HSE06 made self-consistent with it.", "In our tests on 16 gaps under 4 eV, HSE06 with the coupling was 0.2 eV narrower than measured on average, and it can be 1 eV narrower in an ionic crystal.", "Coordinates of k are in the reciprocal axes of the conventional cell."], "values": {"band_gap_eV": 2.11, "gap_type": "direct", "valence_top_at": "near k = (0, 0, 0.33)", "conduction_bottom_at": "near k = (0, 0, 0.33)", "least_direct_gap_eV": 2.11, "band_gap_with_spin_orbit_eV": 2.01, "gap_type_with_spin_orbit": "indirect, but nearly direct", "least_direct_gap_with_spin_orbit_eV": 2.03}, "structure": {"cell": {"a": 10.788, "c": 6.163}, "sites": [["La", "6c", 0.1288, 0.3564, 0], ["Au", "2a", 0, 0, 0.0261], ["Ge", "2b", "1/3", "2/3", 0.4133], ["Se", "2b", "1/3", "2/3", 0.7911], ["Se", "6c", 0.0967, 0.2679, 0.5142], ["Se", "6c", 0.1025, 0.5812, 0.2606]], "relaxed_in": "r²SCAN+rVV10", "starting_structure": "a guess, made by putting other elements into another crystal's structure, and relaxing or resizing it with learned potentials"}, "ground_state": {"method": "r²SCAN+rVV10", "program": "dft", "energy_above_hull_meV_per_atom": 0, "band_gap_eV": 1.59, "band_gap_with_spin_orbit_eV": 1.51, "magnetic_order": "none"}, "run_times": {"this_property": ["HSE06 single point with band energies (24 atoms, 36 k-points, bands at 5 k-points): 90 s on 32 vCPUs (AMD EPYC).", "HSE06 single point with band energies (24 atoms, 12 k-points, bands at 1 k-point): 44 s on 16 vCPUs (AMD EPYC).", "HSE06+SOC single point with band energies (24 atoms, 12 k-points, bands at 1 k-point): 4.6 min on 32 vCPUs (AMD EPYC).", "Together these used 3.4 vCPU-hours."]}}